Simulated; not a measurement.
{"formula": "Sc3Rh2Ag", "space_group": "P4/mmm", "property": "orbital make-up of the electronic states", "method": {"name": "r²SCAN, with Löwdin's projections of the states", "program": "our DFT code", "known_error": "In our tests on 61 crystals, our DFT code and VASP agreed within 0.05 eV on a centre and 1 point on a share nine times in ten, but another choice of orbitals often changes a share by 10 to 60% of itself, and typically moves a centre by 0.1 eV, or by 0.3 for an early metal's d and 0.7 for a metal's p."}, "notes": ["Our DFT code projects the states on free atoms' orbitals, made orthogonal by Löwdin's method, and our own script averages over energy, so counts and shares are approximate.", "A shell's centre is the mean energy of the middle 80% of its filled states, over all its element's atoms, and its marks are the means around their 10% and 90% points. Its count includes its share of the bonds, so a formally empty shell has one too.", "Energies are from the Fermi level, and states are counted down to −12 eV, or −17 for Sc 3d. A shell may have gaps between its marks, so its centre is a mean and needn't be a level. Weight in a distant band can pull a mark far out, and the centre too.", "Densities of states are of both spins, and are converged to about 5%, except beside narrow peaks and in dips. Those at the Fermi level are averaged over about 0.1 eV, so beside a steep edge they take in its tail.", "The rest of the states lies in shells that aren't named, such as most elements' outer s, or in no orbital, as between the atoms. Most metals' empty p shells aren't projected on, so their neighbours' counts and shares take in part of that weight.", "The d shell of Sc is wide enough to take in part of the neighbours' states, so its weight in the filled states and at the Fermi level can be too high."], "structure": {"cell": {"a": 3.202, "c": 10.349}, "sites": [["Sc", "1a", 0, 0, 0], ["Sc", "2g", 0, 0, 0.3135], ["Rh", "2h", 0.5, 0.5, 0.1597], ["Ag", "1d", 0.5, 0.5, 0.5]], "relaxed_in": "r²SCAN", "starting_structure": "a guess, made by putting other elements into another crystal's structure, and relaxing or resizing it with learned potentials"}, "values": {"filled_shells": {"Sc 3d": {"electrons_per_atom": 1.8, "centre_eV": -2.39, "lower_mark_eV": -4.5, "upper_mark_eV": -0.4}, "Rh 4d": {"electrons_per_atom": 8.4, "centre_eV": -2.94, "lower_mark_eV": -4.0, "upper_mark_eV": -1.8}, "Ag 4d": {"electrons_per_atom": 9.8, "centre_eV": -5.41, "lower_mark_eV": -5.9, "upper_mark_eV": -4.6}}, "states_at_the_fermi_level_per_eV_per_atom": 0.48, "mean_states_per_eV_per_atom_in_ranges_from_the_fermi_level": {"−1.5 to 0 eV": 0.43, "−0.3 to 0 eV": 0.52, "0 to 0.3 eV": 0.53, "0 to 1.5 eV": 0.92}, "shares_at_the_fermi_level_percent": {"Sc 3d": 50, "Rh 4d": 17, "Ag 4d": 2, "the rest": 31}, "states_at_the_fermi_level_per_eV_per_atom_of_its_element": {"Sc 3d": 0.48, "Rh 4d": 0.24, "Ag 4d": 0.061}}, "ground_state": {"method": "r²SCAN", "program": "our DFT code", "energy_above_hull_meV_per_atom": 4, "magnetic_order": "none"}, "notes_on_the_results": {"notes": ["Within 1.5 eV of the Fermi level the density of states, per eV and atom and averaged over about 0.1 eV, is highest (1.40) at the upper end of that range. Within 1.5 eV of the Fermi level it is lowest (0.31) at −0.65 eV."]}, "run_times": {"this_property": ["Our DFT code, r²SCAN single point with density of states (6 atoms, 484 k-points, 2,800-point k-mesh for the density of states): 26 s on 4 vCPUs (AMD EPYC)."]}}